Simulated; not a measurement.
{"formula": "Bi3TiTaO9", "space_group": "P2_1", "property": "orbital make-up of the electronic states", "method": {"name": "r²SCAN, with Löwdin's projections of the states", "program": "our DFT code", "known_error": "In our tests on 61 crystals, our DFT code and VASP agreed within 0.05 eV on a centre and 1 point on a share nine times in ten, but another choice of orbitals often changes a share by 10 to 60% of itself, and typically moves a centre by 0.1 eV, or by 0.3 for an early metal's d and 0.7 for a metal's p."}, "notes": ["Our DFT code projects the states on free atoms' orbitals, made orthogonal by Löwdin's method, and our own script averages over energy, so counts and shares are approximate.", "A shell's centre is the mean energy of the middle 80% of its filled states, over all its element's atoms, and its marks are the means around their 10% and 90% points. Its count includes its share of the bonds, so a formally empty shell has one too.", "What a shell has below the lowest energy that is counted, as in the 2s bands of N, O and F, is left out, so its count can be short.", "Energies are from the valence-band top, and states are counted down to −12 eV, or −17 for Bi 6s. A shell may have gaps between its marks, so its centre is a mean and needn't be a level. Weight in a distant band can pull a mark far out, and the centre too.", "The shares of the highest filled and the lowest empty state are means over any states that are degenerate with them. Those within 0.3 eV can differ, since a flatter band nearby can outweigh that state.", "The rest of the states lies in shells that aren't named, such as most elements' outer s, or in no orbital, as between the atoms. Most metals' empty p shells aren't projected on, so their neighbours' counts and shares take in part of that weight.", "These states are calculated without spin–orbit coupling, which would split Bi 6p and Ta 5d.", "The remaining notes are on the crystal's structure and ground state.", "With spin–orbit coupling a gap in r²SCAN is usually too narrow, so it needn't be nearer the real one than the gap without."], "structure": {"cell": {"a": 5.39, "b": 5.445, "c": 12.974, "beta": 101.76}, "sites": [["Bi", "2a", 0.0257, 0, 0.1004], ["Bi", "2a", 0.2587, 0.0091, 0.501], ["Bi", "2a", 0.428, 0.9932, 0.8985], ["Ti", "2a", 0.3341, 0.5609, 0.6762], ["Ta", "2a", 0.1654, 0.5642, 0.3262], ["O", "2a", 0.0316, 0.5666, 0.1822], ["O", "2a", 0.0321, 0.7985, 0.631], ["O", "2a", 0.0965, 0.2993, 0.6324], ["O", "2a", 0.2395, 0.77, 0.9994], ["O", "2a", 0.2605, 0.2704, 0.9995], ["O", "2a", 0.3236, 0.6019, 0.4973], ["O", "2a", 0.3406, 0.5747, 0.8136], ["O", "2a", 0.3678, 0.8788, 0.3295], ["O", "2a", 0.4702, 0.3763, 0.3309]], "relaxed_in": "r²SCAN", "starting_structure": "a guess, made by putting other elements into another crystal's structure, and relaxing or resizing it with learned potentials"}, "values": {"filled_shells": {"Bi 6s": {"electrons_per_atom": 1.8, "centre_eV": -8.04, "lower_mark_eV": -9.9, "upper_mark_eV": -0.9}, "Bi 6p": {"electrons_per_atom": 1.3, "centre_eV": -3.61, "lower_mark_eV": -5.1, "upper_mark_eV": -1.3}, "Ti 3d": {"electrons_per_atom": 2.0, "centre_eV": -3.16, "lower_mark_eV": -4.9, "upper_mark_eV": -1.4}, "Ta 5d": {"electrons_per_atom": 2.3, "centre_eV": -3.89, "lower_mark_eV": -5.2, "upper_mark_eV": -1.9}, "O 2p": {"electrons_per_atom": 4.9, "centre_eV": -2.53, "lower_mark_eV": -5.0, "upper_mark_eV": -0.8}}, "shares_within_0.3_eV_of_the_valence_band_top_percent": {"O 2p": 81, "Bi 6s": 13, "Bi 6p": 2, "Ti 3d": 1, "Ta 5d": 1, "the rest": 2}, "shares_within_0.3_eV_of_the_conduction_band_bottom_percent": {"Ti 3d": 68, "Ta 5d": 20, "O 2p": 7, "Bi 6p": 3, "the rest": 2}, "shares_of_the_highest_filled_state_percent": {"O 2p": 86, "Bi 6s": 9, "Bi 6p": 1, "the rest": 3}, "shares_of_the_lowest_empty_state_percent": {"Ti 3d": 69, "Ta 5d": 23, "O 2p": 5, "Bi 6p": 2, "the rest": 1}}, "ground_state": {"method": "r²SCAN", "program": "our DFT code", "energy_above_hull_meV_per_atom": 0, "magnetic_order": "none"}, "notes_on_the_results": {"notes": ["The remaining notes are on the crystal's structure and ground state.", "Without spin–orbit coupling, a wide gap in r²SCAN of an oxide of Bi is typically within about 10% of the measured edge of absorption."]}, "run_times": {"this_property": ["Our DFT code, r²SCAN single point with density of states (28 atoms, 75 k-points, 550-point k-mesh for the density of states): 2.5 min on 16 vCPUs (AMD EPYC)."]}}